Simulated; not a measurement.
{"formula": "Fr3PaTe8", "space_group": "I-42m", "property": "Bader charges", "method": {"name": "r²SCAN+rVV10, with Bader's analysis of the density", "program": "our DFT code", "known_error": "In our tests on over 100 crystals, our DFT code's and VASP's mean charges of an element differed by 0.01 e in the median, and by about 0.3 e at most, in perchlorates, where our DFT code's match a calculation with all the electrons."}, "notes": ["Sites are numbered by element in the order of the structure's list, and are given only where an element's atoms differ by 0.05 e or more.", "A Bader charge is not an oxidation state: in a salt it's usually smaller, and in an alloy it also counts how the atoms share the space.", "Our own script averages the atoms' charges, and gives any maximum of the density on a bond between two like atoms of a non-metal or metalloid to those atoms.", "The values leave out spin–orbit coupling.", "The remaining notes are on the crystal's structure and ground state.", "Nearly all the compounds of Fr from which the hull is built are copies of like elements' compounds, so a missing competing phase is likelier than usual.", "Few compounds of Pa have been made, so a missing competing phase is likelier than usual.", "Without spin–orbit coupling, a narrow gap in r²SCAN+rVV10 of a compound of Sb, Te, Hg or Tl can be too wide as well as too narrow.", "With spin–orbit coupling a gap in r²SCAN+rVV10 is usually too narrow, so it needn't be nearer the real one than the gap without."], "structure": {"cell": {"a": 9.883, "c": 11.13}, "sites": [["Fr", "2a", 0, 0, 0], ["Fr", "4d", 0, 0.5, 0.25], ["Pa", "2b", 0, 0, 0.5], ["Te", "8i", 0.1365, 0.1365, 0.2868], ["Te", "8i", 0.2228, 0.2228, 0.5094]], "relaxed_in": "r²SCAN+rVV10", "starting_structure": "a guess, made by putting other elements into another crystal's structure, with its cell estimated from like compounds, by learned potentials and a fit to DFT's volumes"}, "values": {"mean_charges_e": {"Fr": 0.8, "Pa": 1.85, "Te": -0.53}, "charges_of_unlike_sites_e": {"Te1": -0.55, "Te2": -0.5}, "mean_basin_volumes_Å3": {"Fr": 45.7, "Pa": 21.5, "Te": 47.8}}, "ground_state": {"method": "r²SCAN+rVV10", "program": "our DFT code", "energy_above_hull_meV_per_atom": 3, "magnetic_order": "none"}, "run_times": {"this_property": ["Our DFT code, r²SCAN+rVV10 single point with Bader charges (12 atoms, 72 k-points): 87 s on 4 vCPUs (Intel Xeon)."]}}